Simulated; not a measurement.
{"material": "amorphous As₁₆Sb₁₃S₅₉.₆Te₁₁.₄", "family": "chalcogenide glasses", "design": {"Ge": 0, "As": 16, "Sb": 13, "Si": 0, "Ga": 0, "chalcogens": {"S": 84, "Te": 16}}, "nominal_atomic_percent": {"As": 16, "Sb": 13, "S": 59.64, "Te": 11.36}, "method": "One small cell of this glass. Two learned potentials were used, both NEPs fitted to r²SCAN-D3. The second is the first, fitted further with 1,739 structures of Sb with S, Se or Te. The second quenched this cell from the melt, at the density of its own larger glasses. The first's quench, which is also among the runs, only gave the glass's own record its density. r²SCAN-D3 in the DFT code relaxed the atoms without spin, with the volume held, and HSE06 was run on the result. A gap lies between a cell's highest filled and lowest empty levels at Γ. The gap without tail states leaves about four orbitals per hundred atoms out of each band. The formation energy is from the elements' crystals, with no correction. The quench is many orders of magnitude faster than any real melt's, and the glass has no hydrogen or pores, so a deposited film may be denser or lighter. This composition may crystallise or unmix when it is really melted. The potentials' structures are approximate, which can leave the gaps a little too narrow, and the second's haven't been compared with measurements. No glass with Sb and without Ge was compared with measurements.", "check_against_measurements": "None of these values has been checked against measurements.", "atoms_in_the_cell": {"As": 12, "S": 46, "Sb": 10, "Te": 9}, "shows_crystalline_order": false, "formation_energy_ev_per_atom": -0.046, "r2scan_gap_ev": null, "r2scan_gap_without_tail_states_ev": 1.604, "hse06_gap_ev": null, "hse06_gap_without_tail_states_ev": 2.138, "relaxation": {"converged": true, "largest_force_left_ev_per_angstrom": 0.05}, "structure_from_the_learned_potential": {"cubic_cell_side_angstrom": 12.794, "positions_angstrom": {"As": [[5.875, 4.416, 0.595], [7.961, 2.143, 3.084], [5.003, 4.927, 9.971], [4.469, 12.161, 9.476], [10.899, 10.507, 8.798], [12.364, 9.626, 5.44], [6.249, 10.742, 12.611], [8.624, 0.509, 0.075], [12.185, 4.739, 11.593], [3.428, 1.312, 6.681], [1.486, 10.82, 10.487], [1.068, 6.271, 8.232]], "S": [[8.913, 9.615, 1.929], [10.698, 12.654, 0.785], [4.433, 3.641, 3.65], [0.954, 1.419, 1.976], [0.894, 9.341, 8.782], [3.305, 9.284, 3.993], [6.314, 0.583, 9.654], [5.563, 3.294, 11.461], [0.377, 7.54, 4.964], [0.42, 9.833, 12.268], [8.61, 10.11, 12.782], [1.706, 8.94, 0.763], [9.411, 5.815, 1.929], [10.759, 7.363, 12.064], [6.949, 10.86, 6.811], [5.688, 0.118, 4.669], [0.429, 1.901, 5.435], [1.629, 0.267, 5.729], [9.458, 8.917, 6.852], [5.251, 9.044, 0.867], [10.019, 1.272, 10.193], [11.153, 4.701, 9.611], [0.327, 5.73, 1.689], [10.09, 9.284, 4.927], [3.083, 6.434, 7.2], [1.098, 4.033, 8.061], [10.234, 7.118, 7.371], [7.131, 1.49, 5.249], [4.011, 5.67, 0.589], [11.075, 12.129, 7.192], [12.61, 10.549, 3.365], [10.139, 1.886, 3.684], [5.949, 6.806, 3.594], [5.151, 3.672, 8.105], [6.11, 9.76, 10.564], [7.003, 5.987, 9.542], [8.703, 3.34, 7.576], [12.532, 4.465, 3.136], [2.945, 1.016, 8.849], [8.747, 2.709, 0.431], [0.46, 2.655, 11.392], [7.547, 0.049, 2.132], [4.998, 2.675, 1.937], [8.9, 10.929, 9.682], [5.255, 11.954, 6.426], [12.296, 11.978, 10.366]], "Sb": [[11.251, 7.462, 1.728], [12.027, 1.098, 8.742], [11.402, 2.446, 1.553], [5.715, 9.252, 3.284], [8.995, 3.539, 10.048], [2.152, 10.782, 2.425], [8.128, 12.694, 8.088], [3.709, 5.949, 3.037], [6.982, 5.028, 7.198], [9.818, 11.787, 2.996]], "Te": [[8.585, 6.341, 12.461], [11.357, 6.002, 5.349], [1.541, 6.224, 10.839], [4.367, 8.432, 7.861], [2.173, 2.682, 0.361], [4.061, 8.392, 10.705], [3.932, 12.436, 12.069], [2.039, 3.776, 5.84], [2.227, 10.286, 7.054]]}}, "structure_relaxed_by_dft": {"cubic_cell_side_angstrom": 12.794, "positions_angstrom": {"As": [[5.771, 4.638, 0.908], [8.04, 2.241, 2.776], [5.058, 4.83, 9.931], [4.431, 12.127, 9.813], [10.799, 10.547, 8.451], [11.899, 9.583, 5.291], [6.737, 10.548, 12.284], [8.982, 0.467, 12.651], [12.212, 4.342, 11.702], [2.949, 0.979, 6.987], [1.295, 10.694, 10.147], [1.243, 6.056, 8.492]], "S": [[8.896, 9.529, 1.787], [10.972, 12.496, 0.822], [4.749, 4.297, 3.977], [0.867, 1.457, 2.336], [1.077, 9.31, 8.351], [3.304, 10.604, 3.144], [6.358, 0.443, 10.053], [5.568, 3.463, 11.793], [0.155, 7.533, 5.339], [0.321, 9.451, 11.796], [8.917, 9.72, 12.56], [1.863, 8.847, 0.23], [9.6, 5.355, 2.2], [10.946, 7.164, 12.388], [6.822, 10.877, 6.56], [5.542, 0.422, 4.358], [12.161, 2.445, 5.968], [1.202, 12.505, 6.4], [8.986, 8.563, 6.742], [5.613, 8.87, 0.556], [9.93, 1.292, 9.626], [11.213, 4.652, 9.706], [0.503, 5.956, 2.039], [9.757, 8.802, 4.863], [3.389, 6.182, 7.535], [1.642, 3.845, 8.574], [10.3, 7.243, 7.764], [7.122, 1.697, 4.848], [3.958, 6.046, 0.927], [10.66, 12.227, 6.864], [12.284, 10.346, 3.201], [10.076, 2.026, 3.746], [5.634, 7.723, 3.999], [5.521, 3.286, 8.313], [6.404, 9.502, 10.272], [6.952, 6.053, 9.43], [9.018, 3.766, 7.329], [12.759, 4.654, 3.537], [2.838, 1.001, 9.239], [9.239, 2.66, 12.762], [0.229, 2.197, 11.479], [7.644, 0.2, 1.766], [4.707, 3.125, 2.309], [8.868, 10.936, 9.49], [5.318, 12.199, 6.136], [12.035, 11.719, 10.059]], "Sb": [[11.184, 7.327, 2.086], [12.112, 1.008, 8.174], [11.585, 2.968, 1.997], [5.678, 9.874, 2.82], [9.007, 3.552, 9.943], [1.978, 11.151, 1.177], [7.983, 12.772, 8.093], [3.596, 6.483, 3.302], [6.947, 4.97, 7.179], [10.039, 11.587, 2.86]], "Te": [[8.829, 6.036, 12.77], [11.22, 5.899, 5.959], [1.645, 5.775, 11.106], [4.601, 8.232, 7.783], [1.832, 2.614, 0.47], [4.223, 8.451, 10.612], [4.129, 12.389, 12.44], [1.562, 3.255, 6.219], [2.708, 10.325, 6.902]]}}, "notes_on_the_results": {"why_null": "Values of r2scan_gap_ev and hse06_gap_ev that aren't known to be sound are left out."}, "run_times": ["the first learned potential's quench at 0.5 K/ps in LAMMPS, 4 melts to a run, 4 runs (399 to 401 atoms): 5,185 to 7,538 s each on 4 vCPUs (AMD EPYC, Intel Xeon).", "the second learned potential's quench at 0.5 K/ps in LAMMPS, 16 melts to a run: 8,903 s on 16 vCPUs (AMD EPYC).", "the second learned potential's quench of small cells in LAMMPS, 6 cells to a run: 144 s on 8 vCPUs (AMD EPYC).", "r²SCAN-D3 relaxation of the atoms in the DFT code, 6 cells to a run: 210 s on 16 vCPUs (AMD EPYC).", "HSE06 single point, 6 cells to a run: 264 s on 16 vCPUs (Intel Xeon).", "r²SCAN-D3 single point, 6 cells to a run: 74 s on 16 vCPUs (Intel Xeon)."]}